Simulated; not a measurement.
{"series": "Adsorption of the methylsilanes on bare NiSi(010), in the setting Pnma, whose b is the shortest axis", "what_changes": "the number of methyl groups", "about": "These values are gathered from the members' own records, and the series may have further members that aren't given here. A pair of members is compared in the methods that have both. The methods disagree on it if two put it in opposite orders, each by more than any stated margin, and it's otherwise too close to tell if one is within that margin. Signs are counted likewise. A percentage is null where the mean size is within the margin. Agreement between methods doesn't show that they're right.", "quantities": [{"quantity": "adsorption energy, in eV", "methods_and_checks": ["Plane-wave PAW DFT, with one adsorbate in a periodic slab's cell. A learned potential proposed the poses, r²SCAN+rVV10 relaxed the best, and the other functionals took its lowest structure, which they relaxed again on metals and left as it was elsewhere, so another form may be lower in them. Each value is for the lowest structure found in which the adsorbate stays whole, counted from the clean slab and the free adsorbate, and is negative for binding. A member that reacted in every start, or in effect in its lowest structure, is missing. Reactions weren't searched for and no barrier was calculated, so a member with no remark on a lower product may be only metastable too. Members can also differ in their cell, as each one's coverage shows, and unlike surfaces in their slab's thickness and in how fully they're ended."], "members": [{"member": "SiH4", "note": "0.9 per nm²; Si bonded to the surface's Ni at 2.32 Å; counted from a metastable form of the clean slab; the search also met a lower product of a reaction, at -1.75 eV in r²SCAN+rVV10; its class is unchecked against measurements", "r²SCAN+rVV10": -0.95, "rev-vdW-DF2": -0.8, "vdW-DF2": 0.09, "RPBE": -0.2}, {"member": "SiHMe3", "note": "0.9 per nm²; H bonded to the surface's Ni at 1.63 Å; counted from a metastable form of the clean slab; its class is unchecked against measurements", "r²SCAN+rVV10": -0.89, "rev-vdW-DF2": -0.7, "vdW-DF2": -0.46}, {"member": "SiMe4", "note": "0.9 per nm²; H partly bonded to the surface's Ni at 2.06 Å; counted from a metastable form of the clean slab; its class is unchecked against measurements", "r²SCAN+rVV10": -0.52, "rev-vdW-DF2": -0.36, "vdW-DF2": -0.34}], "agreement": {"margin": 0.05, "all methods": {"on_each_member's_sign": {"agree": 2, "disagree": 1}, "on_each_pair's_order": {"agree": 1, "disagree": 2}}, "rev-vdW-DF2 against r²SCAN+rVV10": {"on_each_member's_sign": {"agree": 3, "disagree": 0}, "on_each_pair's_order": {"agree": 3, "disagree": 0}, "mean_difference": 0.167, "mean_absolute_difference_as_percent_of_the_mean_size": 21.2, "mean_absolute_difference_in_changes_between_members_as_percent_of_their_mean_size": 9.3}, "vdW-DF2 against r²SCAN+rVV10": {"on_each_member's_sign": {"agree": 2, "disagree": 1}, "on_each_pair's_order": {"agree": 1, "disagree": 2}, "mean_difference": 0.55, "mean_absolute_difference_as_percent_of_the_mean_size": 69.9, "mean_absolute_difference_in_changes_between_members_as_percent_of_their_mean_size": 200.0}}}]}